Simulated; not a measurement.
{"formula": "TiMn6Si6", "space_group": "P6/mmm", "property": "magnetocrystalline anisotropy and orbital moments", "method": {"name": "r²SCAN with spin–orbit coupling, in the projected form, by second variation, summed by tetrahedra, without the spins' canting", "program": "dft", "known_error": "On 20 ferromagnetic metals in our tests, given their measured structures and orders, it had the measured easy direction for 16 and the anisotropy constant within a factor of two for 10, but another order can reverse its sign. r²SCAN has no unique form for spins that can tilt. On 60 random magnets with small cells, in the DFT code but with smearing, older PAW data and coarser k-meshes, the spin–orbit part in its multicollinear form, which we trust less, differed from the projected form's by a median of 21%, and had the other sign for 6."}, "notes": ["The anisotropy is for 0 K, and includes the dipolar energy. We haven't tested the orbital moments against measurements.", "An element's sites are numbered as they come in the structure.", "The remaining notes are on the crystal's structure and ground state.", "r²SCAN can give a metal moments that are too large, or that the real one lacks, and can choose the wrong order."], "structure": {"cell": {"a": 4.93, "c": 7.817}, "sites": [["Ti", "1a", 0, 0, 0], ["Mn", "6i", 0.5, 0, 0.249], ["Si", "2c", "1/3", "2/3", 0], ["Si", "2d", "1/3", "2/3", 0.5], ["Si", "2e", 0, 0, 0.3395]], "relaxed_in": "r²SCAN", "starting_structure": "a guess, made by putting other elements into a structure that a learned potential had relaxed, and scaling its cell"}, "values": {"anisotropy_constant_MJ_per_m3": 0.051, "anisotropy_energy_meV_per_magnetic_atom": 0.0087, "easy_axis": "c", "direction_is_clear_of_the_k_point_error": true, "orbital_moments_μB": {"spins along c": {"Mn": 0.021}, "spins along a": {"Mn": 0.015}}}, "ground_state": {"method": "r²SCAN", "program": "dft", "energy_above_hull_meV_per_atom": 36, "magnetic_order": "antiferromagnetic"}, "notes_on_the_results": {"notes": ["In the calculated order, spins are parallel out to 2.47 Å, and opposed in all of the Mn–Mn pairs at 3.89 Å and in none at 3.92 Å. The real crystal's pattern can be another.", "Spin–orbit coupling is added to the collinear state by second variation. In r²SCAN the spin moments within atomic spheres are Mn ±2.19, Si2 ±0.11, Si3 ±0.11 μB.", "The easy axis is c. Spins at right angles to it, along a, cost 0.0087 meV per magnetic atom more, so K = 0.051 MJ/m³, to within about 0.007 from the k-points and how they are summed.", "In meV per magnetic atom, the energy along a less that along c is made of +0.104 from spin–orbit coupling in second variation with smearing, +0.001 from removing the smearing and −0.096 from the dipolar fields between the atoms (without a sample's shape). Half the change in each element's spin–orbit energy is Ti −0.001, Mn +0.106, Si −0.002. That splits what two elements cause together equally between them, and would add up to the first part if second order were exact.", "Orbital moments are means over a site's atoms, projected on orthogonalised (Löwdin) atomic orbitals, in second variation, and positive where parallel to the atom's spin.", "The dipolar part is summed over the spin density of the run without spin–orbit coupling. It leaves out each atom's field on itself, taking an atom to be all the points that lie nearest to it.", "In its projected form, r²SCAN sees the spin density only along the direction that is being tested, so a tilt of the spins away from that direction has no exchange field. Symmetry lets the spins cant when they lie along some of these directions. The projected form leaves out the energy of that canting, which can exceed the whole anisotropy, and reverse its sign.", "The finest k-mesh has 1,536 points. The directions' energies are summed on it by tetrahedra, which have no smearing but converge more slowly with the k-mesh. The density, the spin and orbital moments and the elements' shares have a Gaussian smearing of 0.1 eV. The PAW data and the cutoff, of 528 eV, are the defaults of the DFT code."]}, "run_times": {"this_property": ["r²SCAN single point (26 atoms, 192 k-points, spin-polarised): 25 s on 8 vCPUs (Intel Xeon).", "NumPy and SciPy, dipolar sum over the spin density: 15 s on 8 vCPUs (Intel Xeon).", "r²SCAN single point with force-theorem magnetic anisotropy, continued from the converged state (26 atoms, 192 k-points, 1,536-point k-mesh for the non-self-consistent bands, spin-polarised): 4.5 min on 8 vCPUs (Intel Xeon).", "Together these used 41 vCPU-minutes."]}}